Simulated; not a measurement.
{"formula": "ScZr3F15", "space_group": "R-3c", "property": "effective masses", "method": {"name": "r²SCAN without spin–orbit coupling or phonons, as the bare bands' conductivity masses, averaged over each edge's carriers at 300 K", "program": "The DFT code and BoltzTraP2 26.3.1"}, "notes": ["A carrier's mass is the harmonic mean over directions.", "The distance to the next band is the least at one k-point, among the states within 0.1 eV of the edge.", "Coordinates of k are in the reciprocal axes of the conventional cell.", "The remaining notes are on the crystal's structure and ground state.", "The gap of a halide in r²SCAN is typically 25 to 35% too narrow, by our tests."], "caution": "Some of these results are doubtful; see the notes after them.", "values": {"electron_mass_mₑ": 7.7, "electron_masses_by_direction_mₑ": {"in the ab plane": 17, "along c": 3.7}, "electron_density_of_states_mass_mₑ": 8.1, "effective_density_of_conduction_states_at_300_K_per_cm3": 5.8e+20, "conduction_bottom_at": "Γ", "distance_to_the_next_conduction_band_eV": 0.01, "hole_mass_mₑ": 18, "hole_masses_by_direction_mₑ": {"in the ab plane": 19, "along c": 17}, "hole_density_of_states_mass_mₑ": 23, "effective_density_of_valence_states_at_300_K_per_cm3": 2.8e+21, "valence_top_at": "near k = (0.33, 0, 0.21)", "distance_to_the_next_valence_band_eV": 0.0}, "structure": {"cell": {"a": 12.08, "c": 11.095}, "sites": [["Sc", "6a", 0, 0, 0.25], ["Zr", "18e", 0.4308, 0, 0.25], ["F", "18e", 0.7088, 0, 0.25], ["F", "36f", 0.0547, 0.4783, 0.6235], ["F", "36f", 0.077, 0.1584, 0.1448]], "relaxed_in": "r²SCAN", "starting_structure": "a guess, made by putting other elements into another crystal's structure, and relaxing or resizing it with learned potentials"}, "ground_state": {"method": "r²SCAN", "program": "dft", "energy_above_hull_meV_per_atom": 0, "magnetic_order": "none"}, "notes_on_the_results": {"notes": ["A check of the slopes at some points suggests that the interpolation makes the holes about 9% too heavy."], "on_the_method": {"known_error": "We have no test on bands as narrow as its electrons' and holes', whose masses depend strongly on the functional, and whose real carriers often hop as small polarons."}}, "run_times": {"this_property": ["r²SCAN single point with band energies, 5 runs (38 atoms, 3×3×3 k-mesh): from 11 s (bands at 23 k-points) to 61 s (bands at 320 k-points) on 16 vCPUs (AMD EPYC), summing to 3.1 min.", "r²SCAN single point with band energies (38 atoms, 3×3×3 k-mesh, bands at 1 k-point): 17 s on 4 vCPUs (AMD EPYC).", "BoltzTraP2, band interpolation and Boltzmann transport (38 atoms, 24 bands, 221 irreducible k-points): 8 s on 4 vCPUs (AMD EPYC).", "Together these used 51 vCPU-minutes."]}}